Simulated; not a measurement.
{"series": "Adsorption of the chlorosilanes on bare bixbyite In₂O₃(111)", "what_changes": "the number of Cl", "about": "These values are gathered from the members' own records, and the series may have further members that aren't given here. A pair of members is compared in the methods that have both. The methods disagree on it if two put it in opposite orders, each by more than any stated margin, and it's otherwise too close to tell if one is within that margin. Signs are counted likewise. A percentage is null where the mean size is within the margin. Agreement between methods doesn't show that they're right.", "quantities": [{"quantity": "adsorption energy, in eV", "methods_and_checks": ["Plane-wave PAW DFT, with one adsorbate in a periodic slab's cell. A learned potential proposed the poses, r²SCAN+rVV10 relaxed the best, and the other functionals took its lowest structure, which they relaxed again on metals and left as it was elsewhere, so another form may be lower in them. Each value is for the lowest structure found in which the adsorbate stays whole, counted from the clean slab and the free adsorbate, and is negative for binding. A member that reacted in every start, or in effect in its lowest structure, is missing. Reactions weren't searched for and no barrier was calculated, so a member with no remark on a lower product may be only metastable too. Members can also differ in their cell, as each one's coverage shows, and unlike surfaces in their slab's thickness and in how fully they're ended."], "members": [{"member": "SiH2Cl2", "note": "0.6 per nm²; Si bonded to the surface's O at 1.78 Å; the search also met a lower product of a reaction, at -3.11 eV in r²SCAN+rVV10; its class is unchecked against measurements", "r²SCAN+rVV10": -0.99, "rev-vdW-DF2": -0.69, "RPBE-D3": -0.55, "HSE06-D3": -1.17, "ωB97M-V": -1.01}, {"member": "SiHCl3", "note": "0.6 per nm²; Si bonded to the surface's O at 1.76 Å; the search also met a lower product of a reaction, at -3.22 eV in r²SCAN+rVV10; its class is unchecked against measurements", "r²SCAN+rVV10": -1.39, "rev-vdW-DF2": -1.07, "RPBE-D3": -0.82, "HSE06-D3": -1.55, "ωB97M-V": -1.45}, {"member": "SiCl4", "note": "0.6 per nm²; Cl partly bonded to the surface's In at 3.10 Å; the search also met a lower product of a reaction, at -3.28 eV in r²SCAN+rVV10; its class is unchecked against measurements", "r²SCAN+rVV10": -0.73, "rev-vdW-DF2": -0.53, "RPBE-D3": -0.54, "HSE06-D3": -0.84, "ωB97M-V": -0.77}], "agreement": {"margin": 0.05, "all methods": {"on_each_member's_sign": {"agree": 3, "disagree": 0}, "on_each_pair's_order": {"agree": 2, "disagree": 0, "too_close_to_tell": 1}}, "rev-vdW-DF2 against r²SCAN+rVV10": {"on_each_member's_sign": {"agree": 3, "disagree": 0}, "on_each_pair's_order": {"agree": 3, "disagree": 0}, "mean_difference": 0.273, "mean_absolute_difference_as_percent_of_the_mean_size": 26.4, "mean_absolute_difference_in_changes_between_members_as_percent_of_their_mean_size": 18.2}, "RPBE-D3 against r²SCAN+rVV10": {"on_each_member's_sign": {"agree": 3, "disagree": 0}, "on_each_pair's_order": {"agree": 2, "disagree": 0, "too_close_to_tell": 1}, "mean_difference": 0.4, "mean_absolute_difference_as_percent_of_the_mean_size": 38.6, "mean_absolute_difference_in_changes_between_members_as_percent_of_their_mean_size": 57.6}, "HSE06-D3 against r²SCAN+rVV10": {"on_each_member's_sign": {"agree": 3, "disagree": 0}, "on_each_pair's_order": {"agree": 3, "disagree": 0}, "mean_difference": -0.15, "mean_absolute_difference_as_percent_of_the_mean_size": 14.5, "mean_absolute_difference_in_changes_between_members_as_percent_of_their_mean_size": 10.6}, "ωB97M-V against r²SCAN+rVV10": {"on_each_member's_sign": {"agree": 3, "disagree": 0}, "on_each_pair's_order": {"agree": 3, "disagree": 0}, "mean_difference": -0.04, "mean_absolute_difference_as_percent_of_the_mean_size": 3.9, "mean_absolute_difference_in_changes_between_members_as_percent_of_their_mean_size": 6.1}}}]}